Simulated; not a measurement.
{"material": "Fm-3m Ni(110) on I-43d Sc₄C₃(110)", "family": "metals on semiconductors and insulators", "design": {"substrate": "Sc4C3", "film": "Ni", "fit": 1}, "method": "One abrupt interface between two stoichiometric slabs in vacuum, at 0 K, with the film strained to the substrate. Indices are on the axes of each space group's standard setting. Each crystal was relaxed beforehand in r²SCAN+rVV10 in VASP. The learned potential PET-MAD ranked its faces and endings, and with D3 chose the arrangement, and but for magnetic metals and some other magnets set the film's thinning and inner displacements and each slab's far face, which DFT holds as they are. r²SCAN+rVV10 in our DFT code (PAW, 480 eV, dipole correction) relaxed up to 6 Å on each side of the interface, and the same atoms of each slab alone, for up to three pairs of endings. The values are those of the pair with the highest work of separation less the cost of its two cuts, which is the potential's less what the bare slabs gain in DFT. That pair's bare substrate is then looked up in a table, made once beforehand, of the slabs that this library's calculations relaxed for the same cut of that face. The lowest in the same cell and on the same k-mesh is taken, unless one on another mesh, or in a smaller cell that tiles this one, is clearly lower. Any with more paired anions is passed over. The table's slab is run as it stands, in this cell and on this k-mesh, and here it's 0.27 J/m² lower than the search's own. So the work of separation, the substrate's bare levels and the dipole are that slab's. The bare film is the search's own, and may not be its lowest. The field that carries the joined cell's band edges to the interface is still fitted with the search's own slab. Band edges are those of the unstrained bulk crystals in HSE06, plus any spin–orbit shift, lined up by the atoms' potentials in each slab's middle, and followed to the interface along any field there.", "check_against_measurements": {"summary": "The barriers were compared with published measurements on 249 pairs, whatever face was measured and with a pair's two barriers related by its measured gap, and were 0.45 eV off for electrons and 0.53 for holes (root mean square), with the largest misses on wide gaps. Their differences between two substrates under one metal beat predicting none, though for electrons only narrowly without the gaps of over 5 eV, but those between two metals on one substrate didn't: they were 0.44 eV off against 0.38, though 70% of those measured at 0.2 eV or more had the right sign. The works were compared with those of 62 pairs, mostly from liquid drops on ceramics or glass and then raised by 28% (the median by which the solid metals' calculated surface energies exceed their liquids' measured surface tensions), and were 0.76 J/m² too high on average, most of all on nitrides, SiC and diamond, and their differences were worse than predicting none (1.04 against 0.54 J/m²). The dipole is unchecked. Where two metals' barriers were calculated to differ by 0.65 eV or more, the measured difference was typically a third of that, so a ranking of metals is the calculation's, and may not hold in real contacts. The 25 electron barriers that were calculated at 0.6 eV or less, with 1.5 eV or more for holes, were 0.5 eV too low on average. About a fifth of the library was added after this comparison: most of its magnets, ordered alloys and semimetals, every crystal of over 24 atoms, and those with Pr, Nd or a noble gas. Eleven electron barriers with those metals, seven of them Cr's, were then 0.77 eV off, or 0.43 without Cr on BN, which was 2.2 eV too low. Three more were stopped unfinished.", "properties": {"electron barrier": {"bar": "missed, with an error in a change of substrate of 0.63 eV, against a bar of 0.40 and 1.31 for predicting no change", "least_change_taken_as_resolved": "0.65 eV"}, "hole barrier": {"bar": "missed, with an error in a change of substrate of 0.80 eV, against a bar of 0.40 and 1.71 for predicting no change", "least_change_taken_as_resolved": "0.8 eV"}}, "failed": {"a barrier's change between two metals on one substrate": "an error of 0.44 eV, against a bar of 0.40 and 0.38 for predicting no change", "work of separation": "an error in a change of 1.04 J/m², against a bar of 0.45 and 0.54 for predicting no change"}}, "known_limit": "Against measurements of liquid metals on crystals with a gap, this method's works of separation did worse than predicting no change. They are those of ideal, clean faces, and can be many times the measured ones, above all on diamond, SiC and nitrides.", "warnings": ["Nothing tests how far the two crystals would react in time, or whether this interface could be grown. Other faces, endings or oxygen contents can give very different values."], "caution": "Some of these results are doubtful; see the notes after them.", "substrate": {"formula": "Sc4C3", "space_group": "I-43d", "lattice_lengths_A": [7.194, 7.194, 7.194], "face": "(110)", "cells_in_the_ending": 1, "outer_planes_before_relaxing": "Sc, ScC at 0.6 Å, C at 1.3 Å, ScC at 2.0 Å (the cut goes through a plane of Sc₂, and leaves it partly filled, with Sc)", "on_the_relaxed_bare_face": "each element's outermost atom lies at a depth of 0.0 Å for Sc and 1.3 Å for C", "hse06_gap_eV": 0.97, "r2scan_rvv10_gap_without_spin_orbit_coupling_eV": 0.53, "spin_orbit_coupling_included": false, "bare_ionisation_energy_eV": 3.21, "bare_electron_affinity_eV": 2.24}, "film": {"formula": "Ni", "space_group": "Fm-3m", "lattice_lengths_A": [3.469, 3.469, 3.469], "face": "(110)", "cells_in_the_ending": 1, "outer_planes_before_relaxing": "Ni, Ni at 1.2 Å, Ni at 2.5 Å", "note": "The lattice lengths are the unstrained crystal's, and the bare levels the strained film's.", "bare_work_function_eV": 4.35}, "fit": "4 cells of Ni(110) on 1 of Sc₄C₃(110), with [1-11] along [1-1-1], in 36.6 Å² and 103 atoms; the film is strained by +3.7% and +3.7% in the plane and −4.1% along its normal", "values": {"electron_barrier_eV": 0.74, "hole_barrier_eV": 0.23, "work_of_separation_J_per_m2": 3.49, "shortest_distance_across_A": 1.88, "interface_dipole_eV": 1.37}, "standard_errors": {}, "definitions": {"electron_barrier_eV": "The substrate's conduction edge less the Fermi level.", "hole_barrier_eV": "The Fermi level less the substrate's valence edge.", "work_of_separation_J_per_m2": "The energy to part the interface into two relaxed slabs, with the film still strained.", "shortest_distance_across_A": "The shortest distance between an atom of the substrate and one of the film.", "interface_dipole_eV": "How far joining raises the film's levels against the substrate's, from where a common vacuum level puts them."}, "search": ["the learned potential PET-MAD, with D3's dispersion, relaxed 32 placings of 2 pairs of endings, and has a work of separation of 4.18 J/m² for this one, against its own bare slabs", "Sc₄C₃ ends, before relaxing and in one cell of its face, in Sc, ScC at 0.6 Å, C at 1.3 Å, ScC at 2.0 Å (the cut goes through a plane of Sc₂, and leaves it partly filled, with Sc)", "in the search, ferromagnetic Ni kept its bulk's structure throughout"], "other_endings": ["with Sc₄C₃ ending in Sc, Sc at 0.5 Å, C at 1.1 Å, C at 1.8 Å (the cut goes through a plane of Sc₂, and leaves it partly filled, with Sc), the search's own cells rank 0.47 J/m² behind in the same DFT, and that pair was taken no further"], "bonding": "shortest distance across 1.88 Å (Ni–C, the film's atom first); contacts within 1.17 times their covalent radii and 0.7 Å of both atoms' shortest: Ni–C 10.9 per nm² at 1.88–2.06 Å, Ni–Sc 24.6 per nm² at 2.38–2.89 Å", "structure": {"cell_A": [[6.23, 0.0, 0.0], [-2.077, 5.874, 0.0], [0.0, 0.0, 48.0]], "symbols": "Sc Sc C C C Sc Sc Sc Sc C C C Sc Sc Sc Sc C C C Sc Sc Sc Sc C C C Sc Sc Sc Sc C C C Sc Sc Sc Sc C C C Sc Sc Sc Sc C C C Sc Sc Sc Sc C C C Sc Sc Sc Sc C C C Sc Sc Ni Ni Ni Ni Ni Ni Ni Ni Ni Ni Ni Ni Ni Ni Ni Ni Ni Ni Ni Ni Ni Ni Ni Ni Ni Ni Ni Ni Ni Ni Ni Ni Ni Ni Ni Ni Ni Ni Ni Ni", "substrate_atoms": 63, "positions_from_the_learned_potential_A": [[3.39, 3.03, 7.01], [0.65, 5.03, 7.37], [-0.82, 3.44, 7.49], [2.42, 1.28, 8.15], [2.55, 4.55, 8.54], [0.2, 0.15, 8.79], [4.63, 3.06, 9.48], [1.41, 2.84, 9.37], [3.34, 0.3, 9.93], [-0.6, 4.89, 10.26], [5.67, 1.37, 10.57], [2.59, 2.56, 11.31], [3.34, 4.7, 11.48], [0.24, 3.84, 11.99], [1.23, 0.86, 11.92], [4.36, 1.76, 12.46], [1.56, 5.51, 12.59], [4.67, 4.41, 13.22], [0.52, 1.84, 13.86], [2.29, 3.23, 13.98], [2.49, 0.0, 14.5], [5.6, 0.0, 14.5], [-0.83, 3.23, 15.01], [3.63, 1.84, 15.13], [1.56, 4.41, 15.77], [-1.56, 5.51, 16.4], [1.25, 1.76, 16.53], [4.36, 0.88, 17.04], [3.32, 3.82, 17.04], [0.21, 4.7, 17.55], [-0.52, 2.57, 17.67], [2.6, 1.47, 18.31], [2.6, 4.77, 18.95], [0.21, 0.29, 19.07], [4.57, 2.94, 19.58], [1.45, 2.94, 19.58], [3.32, 0.29, 20.09], [-0.52, 4.77, 20.22], [5.71, 1.47, 20.85], [2.6, 2.57, 21.49], [3.32, 4.7, 21.62], [0.21, 3.82, 22.13], [1.25, 0.88, 22.13], [4.36, 1.76, 22.64], [1.56, 5.51, 22.76], [4.67, 4.41, 23.4], [0.52, 1.84, 24.03], [2.27, 3.25, 24.14], [0.39, 5.83, 24.66], [5.63, 0.01, 24.62], [-0.83, 3.22, 25.2], [3.57, 1.83, 25.28], [1.53, 4.39, 25.98], [-1.51, 5.5, 26.47], [1.31, 1.75, 26.63], [4.27, 0.73, 27.09], [3.4, 3.91, 27.09], [0.24, 4.57, 27.94], [-0.66, 2.48, 27.72], [2.47, 1.05, 28.53], [2.77, 4.83, 29.1], [0.23, 0.7, 28.97], [3.91, 2.53, 29.26], [-0.08, 0.84, 40.99], [4.07, 4.51, 39.82], [-0.08, 0.84, 38.64], [2.0, 1.57, 37.46], [-0.08, 0.84, 36.28], [4.07, 4.51, 35.11], [-0.08, 0.84, 33.93], [4.07, 4.51, 32.75], [-0.08, 0.84, 31.58], [4.07, 4.51, 30.4], [-0.08, 5.24, 40.99], [-0.08, 3.04, 39.82], [-0.08, 5.24, 38.64], [4.07, 0.1, 37.46], [-0.08, 5.24, 36.28], [-0.08, 3.04, 35.11], [-0.08, 5.24, 33.93], [-0.08, 3.04, 32.75], [-0.08, 5.24, 31.58], [-0.08, 3.04, 30.4], [4.07, 2.31, 40.99], [4.07, 0.1, 39.82], [4.07, 2.31, 38.64], [-0.08, 3.04, 37.46], [4.07, 2.31, 36.28], [4.07, 0.1, 35.11], [4.07, 2.31, 33.93], [4.07, 0.1, 32.75], [4.07, 2.31, 31.58], [4.07, 0.1, 30.4], [2.0, 3.77, 40.99], [2.0, 1.57, 39.82], [2.0, 3.77, 38.64], [4.07, 4.51, 37.46], [2.0, 3.77, 36.28], [2.0, 1.57, 35.11], [2.0, 3.77, 33.93], [2.0, 1.57, 32.75], [2.0, 3.77, 31.58], [2.0, 1.57, 30.4]], "relaxed_positions_A": [[3.39, 3.03, 7.01], [0.65, 5.03, 7.37], [-0.82, 3.44, 7.49], [2.42, 1.28, 8.15], [2.55, 4.55, 8.54], [0.2, 0.15, 8.79], [4.63, 3.06, 9.48], [1.41, 2.84, 9.37], [3.34, 0.3, 9.93], [-0.6, 4.89, 10.26], [5.67, 1.37, 10.57], [2.59, 2.56, 11.31], [3.34, 4.7, 11.48], [0.24, 3.84, 11.99], [1.23, 0.86, 11.92], [4.36, 1.76, 12.46], [1.56, 5.51, 12.59], [4.67, 4.41, 13.22], [0.52, 1.84, 13.86], [2.29, 3.23, 13.98], [2.49, 0.0, 14.5], [5.6, 0.0, 14.5], [-0.83, 3.23, 15.01], [3.63, 1.84, 15.13], [1.56, 4.41, 15.77], [-1.56, 5.51, 16.4], [1.25, 1.76, 16.53], [4.36, 0.88, 17.04], [3.32, 3.82, 17.04], [0.21, 4.7, 17.55], [-0.52, 2.57, 17.67], [2.6, 1.47, 18.31], [2.6, 4.77, 18.95], [0.21, 0.29, 19.07], [4.57, 2.94, 19.58], [1.45, 2.94, 19.58], [3.32, 0.29, 20.09], [-0.52, 4.77, 20.22], [5.71, 1.47, 20.85], [2.6, 2.57, 21.49], [3.32, 4.7, 21.62], [0.21, 3.82, 22.13], [1.25, 0.88, 22.13], [4.36, 1.76, 22.64], [1.56, 5.51, 22.76], [4.67, 4.41, 23.4], [0.52, 1.84, 24.03], [2.28, 3.23, 24.15], [0.41, 5.85, 24.68], [5.64, 0.02, 24.63], [-0.78, 3.21, 25.18], [3.62, 1.83, 25.31], [1.54, 4.36, 25.95], [-1.45, 5.54, 26.47], [1.37, 1.77, 26.73], [4.32, 0.72, 27.15], [3.48, 3.91, 27.01], [0.3, 4.54, 27.91], [-0.65, 2.49, 27.85], [2.55, 0.95, 28.63], [2.82, 4.8, 28.91], [0.24, 0.65, 28.99], [3.79, 2.66, 29.33], [-0.09, 0.84, 41.12], [4.06, 4.51, 39.94], [-0.09, 0.84, 38.77], [1.98, 1.58, 37.59], [-0.09, 0.84, 36.41], [4.07, 4.52, 35.22], [-0.1, 0.85, 34.02], [4.05, 4.52, 32.85], [-0.13, 0.94, 31.65], [3.89, 4.69, 30.56], [-0.09, 5.25, 41.12], [-0.09, 3.05, 39.94], [-0.09, 5.25, 38.77], [4.06, 0.11, 37.59], [-0.09, 5.25, 36.41], [-0.09, 3.05, 35.2], [-0.1, 5.25, 33.98], [-0.1, 3.08, 32.77], [-0.17, 5.23, 31.56], [-0.11, 3.06, 30.37], [4.06, 2.31, 41.12], [4.06, 0.11, 39.94], [4.06, 2.31, 38.77], [-0.09, 3.05, 37.59], [4.06, 2.31, 36.41], [4.06, 0.11, 35.17], [4.05, 2.3, 34.04], [4.03, 0.08, 32.7], [4.08, 2.31, 31.7], [3.78, -0.01, 29.97], [1.98, 3.78, 41.12], [1.98, 1.58, 39.94], [1.98, 3.78, 38.77], [4.06, 4.51, 37.59], [1.98, 3.78, 36.41], [1.98, 1.58, 35.21], [1.98, 3.79, 33.99], [1.97, 1.58, 32.82], [1.94, 3.76, 31.57], [1.95, 1.52, 30.5]], "largest_force_eV_per_A": 0.067}, "notes_on_the_results": {"warnings": ["Alone, the slab of Sc₄C₃ has states deep in its gap, as a face that isn't fully reconstructed does. Its bare levels, the dipole and the work may therefore be far from a real surface's, and so may the line-up where the crystals hardly bond.", "Alone, the slab of Sc₄C₃ has rearranged, moving an atom of C by 2.7 Å. Its bare levels are that slab's, and the work is measured against it.", "The method joins the film to the table's slab again only where under 0.5 J/m² of work is left, so this joined cell is the search's own, and may not be the lowest. A lower one would have a higher work, and could have another line-up and dipole.", "The comparison with measurements had each search's own bare slabs and joined cell, so it doesn't test a work that is found this way."]}, "run_times": ["structure search with the learned potential PET-MAD and D3 (103 atoms): 280 s on 16 vCPUs (AMD EPYC).", "r²SCAN+rVV10 potentials and edges of a bulk crystal in our DFT code (14 atoms): 11 s on 16 vCPUs (Intel Xeon).", "HSE06 band edges of a bulk crystal in our DFT code (14 atoms): 14 s on 16 vCPUs (AMD EPYC).", "r²SCAN+rVV10 relaxation of a slab in our DFT code, 4 runs (40 to 103 atoms): 150 to 5,534 s each on 16 vCPUs (Intel Xeon).", "r²SCAN+rVV10 single point of a slab in our DFT code (103 atoms): 747 s on 60 vCPUs (Intel Xeon).", "r²SCAN+rVV10 single point of a slab in our DFT code, 2 runs (40 to 63 atoms): 98 to 183 s each on 16 vCPUs (Intel Xeon).", "r²SCAN+rVV10 relaxation of a slab in our DFT code, 3 runs (63 to 103 atoms): 696 to 15,505 s each on 16 vCPUs (Intel Xeon).", "r²SCAN+rVV10 single point of a slab in our DFT code (103 atoms): 3,436 s on 60 vCPUs (Intel Xeon).", "r²SCAN+rVV10 single point of a slab in our DFT code (63 atoms): 414 s on 16 vCPUs (Intel Xeon).", "r²SCAN+rVV10 single point of the table's slab in our DFT code (63 atoms): 275 s on 16 vCPUs (Intel Xeon).", "HSE06 band edges of Sc₄C₃, at listed points and over the zone, in our DFT code (14 atoms): 19 s on 16 vCPUs (Intel Xeon)."]}